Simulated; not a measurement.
{"material": "P4₂/mnm IrO₂(101) on P2₁/c As₂S₃(010)", "family": "metals on semiconductors and insulators", "design": {"substrate": "As2S3", "film": "IrO2", "fit": 1}, "method": "One abrupt interface between two stoichiometric slabs in vacuum, at 0 K, with the film strained to the substrate. Indices are on the axes of each space group's standard setting. Each crystal was relaxed beforehand in r²SCAN+rVV10 in VASP. The learned potential PET-MAD ranked its faces and endings, and with D3 chose the arrangement, and but for magnetic metals and some other magnets set the film's thinning and inner displacements and each slab's far face, which DFT holds as they are. r²SCAN+rVV10 in our DFT code (PAW, 480 eV, dipole correction) relaxed up to 6 Å on each side of the interface, and the same atoms of each slab alone, for up to three pairs of endings. The values are those of the pair with the highest work of separation less the cost of its two cuts, which is the potential's less what the bare slabs gain in DFT. Band edges are those of the unstrained bulk crystals in HSE06, plus any spin–orbit shift from r²SCAN in VASP, lined up by the atoms' potentials in each slab's middle, and followed to the interface along any field there.", "check_against_measurements": {"summary": "The barriers were compared with published measurements on 249 pairs, whatever face was measured and with a pair's two barriers related by its measured gap, and were 0.45 eV off for electrons and 0.53 for holes (root mean square), with the largest misses on wide gaps. Their differences between two substrates under one metal beat predicting none, though for electrons only narrowly without the gaps of over 5 eV, but those between two metals on one substrate didn't: they were 0.44 eV off against 0.38, though 70% of those measured at 0.2 eV or more had the right sign. The works were compared with those of 62 pairs, mostly from liquid drops on ceramics or glass and then raised by 28% (the median by which the solid metals' calculated surface energies exceed their liquids' measured surface tensions), and were 0.76 J/m² too high on average, most of all on nitrides, SiC and diamond, and their differences were worse than predicting none (1.04 against 0.54 J/m²). The dipole is unchecked. Where two metals' barriers were calculated to differ by 0.65 eV or more, the measured difference was typically a third of that, so a ranking of metals is the calculation's, and may not hold in real contacts. The 25 electron barriers that were calculated at 0.6 eV or less, with 1.5 eV or more for holes, were 0.5 eV too low on average. About a fifth of the library was added after this comparison: most of its magnets, ordered alloys and semimetals, every crystal of over 24 atoms, and those with Pr, Nd or a noble gas. Eleven electron barriers with those metals, seven of them Cr's, were then 0.77 eV off, or 0.43 without Cr on BN, which was 2.2 eV too low. Three more were stopped unfinished.", "properties": {"electron barrier": {"bar": "missed, with an error in a change of substrate of 0.63 eV, against a bar of 0.40 and 1.31 for predicting no change", "least_change_taken_as_resolved": "0.65 eV"}, "hole barrier": {"bar": "missed, with an error in a change of substrate of 0.80 eV, against a bar of 0.40 and 1.71 for predicting no change", "least_change_taken_as_resolved": "0.8 eV"}}, "failed": {"a barrier's change between two metals on one substrate": "an error of 0.44 eV, against a bar of 0.40 and 0.38 for predicting no change", "work of separation": "an error in a change of 1.04 J/m², against a bar of 0.45 and 0.54 for predicting no change"}}, "known_limit": "Against measurements of liquid metals on crystals with a gap, this method's works of separation did worse than predicting no change. They are those of ideal, clean faces, and can be many times the measured ones, above all on diamond, SiC and nitrides.", "warnings": ["Nothing tests how far the two crystals would react in time, or whether this interface could be grown. Other faces, endings or oxygen contents can give very different values."], "substrate": {"formula": "As2S3", "space_group": "P2_1/c", "lattice_lengths_A": [4.258, 9.609, 12.206], "face": "(010)", "cells_in_the_ending": 1, "outer_planes_before_relaxing": "S₂, As₂S at 0.9 Å, As₂S at 2.0 Å, S₂ at 2.7 Å", "on_the_relaxed_bare_face": "each element's outermost atom lies at a depth of 0.0 Å for S and 0.7 Å for As", "hse06_gap_eV": 2.7, "r2scan_rvv10_gap_without_spin_orbit_coupling_eV": 2.06, "spin_orbit_coupling_included": true, "bare_ionisation_energy_eV": 6.29, "bare_electron_affinity_eV": 3.59}, "film": {"formula": "IrO2", "space_group": "P4_2/mnm", "lattice_lengths_A": [4.47, 4.47, 3.159], "face": "(101)", "cells_in_the_ending": 1, "outer_planes_before_relaxing": "O₂, Ir₂ at 0.8 Å, O₂ at 1.6 Å, O₂ at 2.6 Å", "on_the_relaxed_bare_face": "each element's outermost atom lies at a depth of 0.0 Å for O and 0.8 Å for Ir", "note": "The lattice lengths are the unstrained crystal's, and the bare levels the strained film's.", "bare_work_function_eV": 5.46}, "fit": "2 cells of IrO₂(101) on 1 of As₂S₃(010), with [010] along [100], in 48.8 Å² and 100 atoms; the film is strained by +4.8% and −4.8% in the plane and +0.3% along its normal", "values": {"electron_barrier_eV": 1.32, "hole_barrier_eV": 1.39, "work_of_separation_J_per_m2": 0.84, "shortest_distance_across_A": 2.29, "interface_dipole_eV": 0.56}, "standard_errors": {}, "definitions": {"electron_barrier_eV": "The substrate's conduction edge less the Fermi level.", "hole_barrier_eV": "The Fermi level less the substrate's valence edge.", "work_of_separation_J_per_m2": "The energy to part the interface into two relaxed slabs, with the film still strained.", "shortest_distance_across_A": "The shortest distance between an atom of the substrate and one of the film.", "interface_dipole_eV": "How far joining raises the film's levels against the substrate's, from where a common vacuum level puts them."}, "search": ["the learned potential PET-MAD, with D3's dispersion, relaxed 32 placings, and has a work of separation of 0.88 J/m² for this one", "As₂S₃ ends, before relaxing and in one cell of its face, in S₂, As₂S at 0.9 Å, As₂S at 2.0 Å, S₂ at 2.7 Å", "IrO₂ ends, before relaxing and in one cell of its face, in O₂, Ir₂ at 0.8 Å, O₂ at 1.6 Å, O₂ at 2.6 Å"], "other_endings": [], "bonding": "shortest distance across 2.29 Å (Ir–S, the film's atom first); contacts within 1.17 times their covalent radii and 0.7 Å of both atoms' shortest: Ir–S 6.1 per nm² at 2.29–2.52 Å", "structure": {"cell_A": [[4.258, 0.0, 0.0], [-0.088, 11.472, 0.0], [0.0, 0.0, 44.8]], "symbols": "S S As As S S As As S S S S As As S S As As S S S S As As S S As As S S S S As As S S As As S S O O Ir Ir O O O O Ir Ir O O O O Ir Ir O O O O Ir Ir O O O O Ir Ir O O O O Ir Ir O O O O Ir Ir O O O O Ir Ir O O O O Ir Ir O O O O Ir Ir O O", "substrate_atoms": 40, "positions_from_the_learned_potential_A": [[0.11, 9.72, 7.06], [0.16, 4.65, 7.15], [1.6, 11.31, 7.73], [1.66, 3.08, 7.83], [2.47, 7.18, 8.06], [0.38, 1.44, 8.78], [3.75, 8.82, 9.03], [3.77, 5.61, 9.09], [2.23, 10.38, 9.68], [2.28, 4.01, 9.81], [2.02, 7.48, 11.86], [2.08, 1.14, 12.04], [0.55, 5.89, 12.59], [0.57, 2.69, 12.72], [3.93, 10.07, 12.86], [1.84, 4.33, 13.7], [2.65, 8.43, 13.84], [2.72, 0.15, 13.96], [4.16, 6.88, 14.51], [4.2, 1.75, 14.69], [-0.03, 9.72, 16.67], [0.0, 4.6, 16.85], [1.45, 11.32, 17.4], [1.51, 3.04, 17.52], [2.33, 7.14, 17.67], [0.24, 1.4, 18.5], [3.6, 8.78, 18.64], [3.62, 5.58, 18.77], [2.09, 10.33, 19.32], [2.14, 3.99, 19.5], [2.09, 6.91, 21.64], [2.23, 1.26, 21.7], [0.53, 5.64, 22.73], [0.63, 2.49, 22.71], [4.11, 9.81, 22.04], [1.71, 4.1, 23.98], [2.77, 8.42, 23.3], [2.81, 11.23, 23.37], [0.34, 7.27, 24.34], [0.46, 0.92, 24.38], [0.43, 10.14, 37.74], [0.85, 1.53, 37.74], [1.53, 11.47, 36.92], [3.98, 2.86, 36.92], [2.98, 1.23, 36.12], [2.56, 9.84, 36.12], [0.45, 2.62, 35.13], [0.82, 11.22, 35.12], [1.75, 3.86, 34.34], [3.85, 0.99, 34.34], [2.96, 10.83, 33.52], [2.58, 2.23, 33.52], [0.43, 0.81, 32.53], [0.91, 3.68, 32.53], [1.74, 2.01, 31.73], [3.81, 10.61, 31.73], [3.03, 3.23, 30.91], [2.6, 0.38, 30.94], [0.4, 10.41, 29.96], [0.9, 1.81, 29.94], [1.75, 0.19, 29.15], [3.88, 3.05, 29.11], [3.05, 1.41, 28.32], [2.54, 10.03, 28.39], [0.5, 2.85, 27.29], [0.8, 11.44, 27.37], [1.74, 9.82, 26.63], [3.86, 1.23, 26.5], [2.93, 11.05, 25.79], [2.64, 2.48, 25.73], [0.47, 4.4, 37.74], [0.81, 7.27, 37.74], [1.58, 5.73, 36.92], [3.93, 8.59, 36.92], [2.93, 6.96, 36.12], [2.61, 4.1, 36.12], [0.41, 8.35, 35.13], [0.86, 5.49, 35.12], [1.7, 9.6, 34.34], [3.8, 6.73, 34.34], [3.0, 5.1, 33.52], [2.54, 7.97, 33.52], [0.39, 6.55, 32.53], [0.87, 9.41, 32.53], [1.7, 7.74, 31.73], [3.85, 4.88, 31.73], [2.99, 8.96, 30.93], [2.54, 6.1, 30.92], [0.43, 4.68, 29.94], [0.86, 7.53, 29.94], [1.71, 5.9, 29.12], [3.83, 8.76, 29.15], [3.02, 7.12, 28.33], [2.55, 4.26, 28.31], [0.44, 8.57, 27.38], [0.88, 5.71, 27.29], [1.85, 4.1, 26.46], [3.82, 6.98, 26.5], [3.02, 5.41, 25.73], [2.56, 8.3, 25.82]], "relaxed_positions_A": [[0.11, 9.72, 7.06], [0.16, 4.65, 7.15], [1.6, 11.31, 7.73], [1.66, 3.08, 7.83], [2.47, 7.18, 8.06], [0.38, 1.44, 8.78], [3.75, 8.82, 9.03], [3.77, 5.61, 9.09], [2.23, 10.38, 9.68], [2.28, 4.01, 9.81], [2.02, 7.48, 11.86], [2.08, 1.14, 12.04], [0.55, 5.89, 12.59], [0.57, 2.69, 12.72], [3.93, 10.07, 12.86], [1.84, 4.33, 13.7], [2.65, 8.43, 13.84], [2.72, 0.15, 13.96], [4.16, 6.88, 14.51], [4.2, 1.75, 14.69], [-0.03, 9.72, 16.67], [0.0, 4.6, 16.85], [1.45, 11.32, 17.4], [1.51, 3.04, 17.52], [2.33, 7.14, 17.67], [0.24, 1.4, 18.5], [3.6, 8.78, 18.64], [3.62, 5.58, 18.77], [2.09, 10.33, 19.32], [2.14, 3.99, 19.5], [2.14, 6.92, 21.62], [2.3, 1.28, 21.69], [0.56, 5.66, 22.72], [0.67, 2.5, 22.7], [4.13, 9.84, 22.04], [1.74, 4.12, 23.96], [2.79, 8.43, 23.27], [2.84, 11.25, 23.35], [0.38, 7.27, 24.36], [0.49, 0.96, 24.39], [0.42, 10.12, 37.72], [0.84, 1.52, 37.71], [1.52, 11.45, 36.9], [3.97, 2.85, 36.9], [2.97, 1.22, 36.09], [2.55, 9.82, 36.1], [0.44, 2.61, 35.1], [0.81, 11.21, 35.09], [1.74, 3.85, 34.32], [3.84, 0.98, 34.31], [2.95, 10.82, 33.49], [2.57, 2.22, 33.5], [0.42, 0.8, 32.51], [0.9, 3.67, 32.5], [1.73, 2.0, 31.71], [3.79, 10.6, 31.71], [3.02, 3.22, 30.9], [2.58, 0.37, 30.92], [0.38, 10.4, 29.94], [0.89, 1.81, 29.92], [1.73, 0.19, 29.14], [3.87, 3.04, 29.1], [3.04, 1.41, 28.33], [2.51, 10.03, 28.4], [0.47, 2.86, 27.29], [0.8, 11.44, 27.35], [1.75, 9.81, 26.63], [3.84, 1.24, 26.49], [2.94, 11.04, 25.8], [2.61, 2.49, 25.74], [0.46, 4.39, 37.72], [0.8, 7.26, 37.71], [1.56, 5.72, 36.9], [3.92, 8.58, 36.9], [2.92, 6.95, 36.09], [2.6, 4.09, 36.1], [0.39, 8.34, 35.1], [0.85, 5.48, 35.09], [1.69, 9.59, 34.32], [3.79, 6.72, 34.31], [2.99, 5.08, 33.49], [2.52, 7.96, 33.5], [0.38, 6.54, 32.51], [0.86, 9.4, 32.5], [1.69, 7.73, 31.71], [3.84, 4.86, 31.71], [2.98, 8.95, 30.92], [2.53, 6.09, 30.91], [0.41, 4.67, 29.92], [0.86, 7.53, 29.92], [1.69, 5.9, 29.11], [3.83, 8.75, 29.12], [3.01, 7.12, 28.32], [2.54, 4.26, 28.33], [0.42, 8.57, 27.35], [0.88, 5.7, 27.29], [1.83, 4.1, 26.48], [3.81, 6.96, 26.48], [3.01, 5.39, 25.73], [2.55, 8.31, 25.81]], "largest_force_eV_per_A": 0.017}, "run_times": ["structure search with the learned potential PET-MAD and D3 (100 atoms): 303 s on 16 vCPUs (AMD EPYC).", "r²SCAN+rVV10 potentials and edges of a bulk crystal in our DFT code (20 atoms): 8 s on 16 vCPUs (AMD EPYC).", "HSE06 band edges of a bulk crystal in our DFT code (20 atoms): 20 s on 16 vCPUs (AMD EPYC).", "r²SCAN+rVV10 relaxation of a slab in our DFT code, 3 runs (40 to 100 atoms): 46 to 372 s each on 16 vCPUs (Intel Xeon).", "r²SCAN+rVV10 single point of a slab in our DFT code, 3 runs (40 to 100 atoms): 50 to 217 s each on 16 vCPUs (Intel Xeon)."]}